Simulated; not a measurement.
{"formula": "La5Mn2B6", "space_group": "R-3m", "property": "magnetic ground state among collinear orders", "method": {"name": "r²SCAN", "program": "dft", "known_error": "On metals of V to Ni other than oxides and halides in our tests, it told rightly whether a magnet has a net moment or is an antiferromagnet in 82 of 96, made strong magnets' net moments 14% too large on average, and gave moments to 13 of 22 that have no magnetic order. Its competing phases and elements may have used any of our builds. Put on one zero, their energies agreed within 0.13 meV per atom in nine of ten, but about one magnetic run in fifty ended in another state."}, "notes": ["The moments are spins alone, and a site's is that within a sphere whose radius is about 0.4 of its atom's shortest bond.", "A label such as La1 counts that element's sites, in the structure's order.", "Plain r²SCAN's moments in the antiferromagnetic metals that we tested were about right where the measured ones are large, but 1 to 2 μB too high where those are about 2 μB or less. Plain r²SCAN also gives moments, small or large, to many metals that have no magnetic order."], "caution": "Some of these results are doubtful; see the notes after them.", "values": {"magnetic_order": "antiferromagnetic", "kind_of_order_is_decided_in_this_method": true, "net_moment_μB_per_formula_unit": 0.0, "site_moments_μB": {"La1": [0.31, -0.31], "La2": [0.12, -0.12], "La3": [0.11, -0.11], "Mn": [2.73, -2.73]}, "list_of_orders": [{"order": "the ground state's order (spins opposed in all of the Mn–Mn pairs at 4.03 Å and none at 6.42 Å)", "energy_meV_per_magnetic_atom": -2.6}, {"order": "parallel spins", "energy_meV_per_magnetic_atom": 0}, {"order": "spins opposed in 2/3 of the Mn–Mn pairs at 4.03 Å and none at 6.42 Å", "energy_meV_per_magnetic_atom": 26}, {"order": "spins opposed in none of the Mn–Mn pairs at 4.03 Å and all at 6.42 Å", "energy_meV_per_magnetic_atom": 30}]}, "structure": {"cell": {"a": 5.499, "c": 26.571}, "sites": [["La", "3a", 0, 0, 0], ["La", "6c", 0, 0, 0.2483], ["La", "6c", 0, 0, 0.4199], ["Mn", "6c", 0, 0, 0.1201], ["B", "18g", 0.3329, 0, 0.5]], "relaxed_in": "r²SCAN", "starting_structure": "a guess, made by putting other elements into a structure that a learned potential had relaxed, and scaling its cell"}, "ground_state": {"method": "r²SCAN", "program": "dft", "energy_above_hull_meV_per_atom": 16}, "notes_on_the_results": {"notes": ["By their coarse meshes of k-points, the list's energies can be several meV off.", "Spins are opposed in all of the Mn–Mn pairs at 4.03 Å and in none at 5.50 Å. The spins form (001) layers 2.5 to 6.4 Å apart, two up and two down.", "This is the lowest state found from 20 collinear starts. The list's distances and energies, per Mn, are from rougher runs with fewer k-points, on the structure relaxed from parallel spins. With the two compared states relaxed and with the full k-points, this state lies 16.5 meV per Mn below parallel spins. The list leaves out further states, from +40 up."]}}